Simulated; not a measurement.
{"material": "I4mm Pb₂ZrTiO₆(100) [perovskite (110)] on Pnma Bi₂S₃(100)", "family": "junctions of semiconductors and insulators", "design": {"substrate": "Bi2S3", "film": "Pb2ZrTiO6", "fit": 1}, "method": "One abrupt interface between two stoichiometric slabs in vacuum, at 0 K, with the film strained to the substrate. Indices are on the axes of each space group's standard setting. Each crystal was relaxed beforehand in r²SCAN+rVV10 in VASP. The learned potential PET-MAD ranked its faces and endings, and with D3 chose the arrangement, and but for magnetic metals and some other magnets set the film's thinning and inner displacements and each slab's far face, which DFT holds as they are. r²SCAN+rVV10 in our DFT code (PAW, 480 eV, dipole correction) relaxed up to 6 Å on each side of the interface, and the same atoms of each slab alone, for up to three pairs of endings. The values are those of the pair with the highest work of separation less the cost of its two cuts, which is the potential's less what the bare slabs gain in DFT. Band edges are those of the unstrained bulk crystals in HSE06, plus any spin–orbit shift, lined up by the atoms' potentials in each slab's middle, and followed to the interface along any field there. The spin–orbit shifts of Bi₂S₃ and Pb₂ZrTiO₆ are HSE06's own, on that build. They're how far the whole zone's edges move, against the mean potential, when the coupling is turned on.", "check_against_measurements": {"summary": "The valence offsets were compared with published measurements on 103 pairs, whatever face was measured, and the conduction offsets on 40, many of them derived from measured gaps. They were 0.91 and 0.93 eV off (root mean square). Half of the valence offsets were within 0.38 eV, but 19 missed by over 1 eV, and the worst by 3.9 eV. Sorted afterwards, those with a face that is said to be made neutral by a partly filled plane, or with a warning of a field, did no better than predicting no change, and those with a gap of over 6 eV were about 1.2 eV off. The work and the dipole are unchecked. About a fifth of the library was added after this comparison: most of its magnets, ordered alloys and semimetals, every crystal of over 24 atoms, and those with Pr, Nd or a noble gas.", "properties": {"valence offset": {"bar": "missed, with a mean error in a change of 0.92 eV, against a bar of 0.35 and 1.76 for predicting no change", "least_change_taken_as_resolved": "0.95 eV"}, "conduction offset": {"bar": "missed, with a mean error in a change of 0.70 eV, against a bar of 0.35 and 1.42 for predicting no change", "least_change_taken_as_resolved": "0.95 eV"}}}, "known_limit": "Our DFT code often warns that a k-mesh, which is shifted off Γ, lacks the crystal's symmetry. For 107 bulk crystals with that warning, the HSE06 gaps were within 0.1 eV of VASP's. Its effect on the slabs is untested.", "warnings": ["Pb₂ZrTiO₆ is a small ordered cell, which stands for a crystal whose mixed atoms are usually disordered. Its gap and band edges may differ from a random one's by a few tenths of an eV.", "Nothing tests how far the two crystals would react in time, or whether this interface could be grown. Other faces, endings or oxygen contents can give very different values."], "caution": "Some of these results are doubtful; see the notes after them.", "substrate": {"formula": "Bi2S3", "space_group": "Pnma", "lattice_lengths_A": [11.379, 3.986, 11.102], "face": "(100)", "cells_in_the_ending": 1, "outer_planes_before_relaxing": "S, Bi at 0.6 Å, S at 1.0 Å, S at 1.9 Å", "on_the_relaxed_bare_face": "each element's outermost atom lies at a depth of 0.0 Å for S and 0.8 Å for Bi", "hse06_gap_eV": 1.47, "r2scan_rvv10_gap_without_spin_orbit_coupling_eV": 1.64, "spin_orbit_coupling_included": true, "bare_ionisation_energy_eV": 6.13, "bare_electron_affinity_eV": 4.66}, "film": {"formula": "Pb2ZrTiO6", "space_group": "I4mm", "lattice_lengths_A": [5.683, 5.683, 8.287], "face": "(100)", "cells_in_the_ending": 1, "outer_planes_before_relaxing": "O₂, Pb₂ZrTiO₂ at 1.5 Å, O₄ at 2.9 Å (the cut goes through a plane of O₄, and leaves it partly filled, with O₂)", "on_the_relaxed_bare_face": "each element's outermost atom lies at a depth of 0.0 Å for Pb, 0.6 Å for O, 2.3 Å for Zr and 2.3 Å for Ti", "note": "The lattice lengths are the unstrained crystal's, and the bare levels the strained film's.", "hse06_gap_eV": 3.11, "r2scan_rvv10_gap_without_spin_orbit_coupling_eV": 2.58, "spin_orbit_coupling_included": true, "bare_ionisation_energy_eV": null, "bare_electron_affinity_eV": null}, "fit": "2 cells of Pb₂ZrTiO₆(100) on 2 of Bi₂S₃(100), with [001] along [010], in 88.5 Å² and 220 atoms; the film is strained by −2.3% and −3.8% in the plane and +2.9% along its normal", "values": {"valence_offset_eV": -0.82, "conduction_offset_eV": 0.83, "work_of_separation_J_per_m2": 0.4, "shortest_distance_across_A": 2.34, "interface_dipole_eV": null, "alignment": "straddling (type I), with the lower conduction edge in Bi₂S₃ and the higher valence edge in Bi₂S₃"}, "standard_errors": {}, "definitions": {"valence_offset_eV": "The film's valence edge less the substrate's.", "conduction_offset_eV": "The film's conduction edge less the substrate's.", "work_of_separation_J_per_m2": "The energy to part the interface into two relaxed slabs, with the film still strained.", "shortest_distance_across_A": "The shortest distance between an atom of the substrate and one of the film.", "interface_dipole_eV": "How far joining raises the film's levels against the substrate's, from where a common vacuum level puts them."}, "search": ["the learned potential PET-MAD, with D3's dispersion, relaxed 32 placings, and has a work of separation of 0.40 J/m² for this one", "Bi₂S₃ ends, before relaxing and in one cell of its face, in S, Bi at 0.6 Å, S at 1.0 Å, S at 1.9 Å", "Pb₂ZrTiO₆ ends, before relaxing and in one cell of its face, in O₂, Pb₂ZrTiO₂ at 1.5 Å, O₄ at 2.9 Å (the cut goes through a plane of O₄, and leaves it partly filled, with O₂)", "Pb₂ZrTiO₆'s indices are on its ordered cell's axes, and its (100) is the (110) face of its parent perovskite"], "other_endings": [], "bonding": "shortest distance across 2.34 Å (O–Bi, the film's atom first); contacts within 1.17 times their covalent radii and 0.7 Å of both atoms' shortest: O–Bi 1.1 per nm² at 2.34 Å, Pb–S 2.3 per nm² at 2.75–2.76 Å", "structure": {"cell_A": [[7.972, 0.0, 0.0], [0.0, 11.102, 0.0], [0.0, 0.0, 57.6]], "symbols": "S Bi S S Bi Bi S S Bi S S Bi S S Bi Bi S S Bi S S Bi S S Bi Bi S S Bi S S Bi S S Bi Bi S S Bi S S Bi S S Bi Bi S S Bi S S Bi S S Bi Bi S S Bi S S Bi S S Bi Bi S S Bi S S Bi S S Bi Bi S S Bi S O O Pb Pb Zr Ti O O O O O O Pb Pb Zr Ti O O O O O O Pb Pb Zr Ti O O O O O O Pb Pb Zr Ti O O O O O O Pb Pb Zr Ti O O O O O O Pb Pb Zr Ti O O O O O O Pb Pb Zr Ti O O O O O O Pb Pb Zr Ti O O O O O O Pb Pb Zr Ti O O O O O O Pb Pb Zr Ti O O O O O O Pb Pb Zr Ti O O O O O O Pb Pb Zr Ti O O O O O O Pb Pb Zr Ti O O O O O O Pb Pb Zr Ti O O O O", "substrate_atoms": 80, "positions_from_the_learned_potential_A": [[0.99, 2.11, 6.86], [2.98, 0.49, 7.62], [2.98, 5.05, 7.82], [0.99, 9.66, 8.84], [0.99, 3.84, 9.03], [2.98, 7.55, 9.61], [2.98, 1.47, 9.96], [0.99, 6.19, 10.79], [0.99, 10.81, 11.19], [2.98, 9.01, 11.84], [1.0, 3.41, 12.65], [2.99, 5.19, 13.26], [2.99, 0.63, 13.7], [1.0, 6.98, 14.53], [1.0, 1.94, 14.92], [2.99, 9.17, 15.26], [2.99, 4.12, 15.65], [1.0, 10.47, 16.48], [1.0, 5.91, 16.92], [2.99, 7.69, 17.53], [1.0, 2.14, 18.34], [2.99, 0.36, 18.95], [2.99, 4.92, 19.39], [1.0, 9.67, 20.22], [1.0, 3.62, 20.61], [2.99, 7.49, 20.95], [2.99, 1.43, 21.34], [1.0, 6.18, 22.17], [1.0, 10.74, 22.6], [2.99, 8.96, 23.22], [1.1, 3.52, 24.03], [3.16, 5.45, 24.71], [3.08, 0.64, 25.09], [1.09, 7.02, 25.92], [1.08, 2.1, 26.2], [3.09, 9.51, 26.79], [3.13, 4.1, 27.03], [1.09, 10.62, 28.09], [1.09, 5.81, 28.32], [2.99, 7.58, 28.88], [4.98, 2.11, 6.86], [6.97, 0.49, 7.62], [6.97, 5.05, 7.82], [4.98, 9.66, 8.84], [4.97, 3.84, 9.03], [6.97, 7.55, 9.61], [6.97, 1.47, 9.96], [4.98, 6.19, 10.79], [4.98, 10.81, 11.19], [6.97, 9.01, 11.84], [4.98, 3.41, 12.65], [6.98, 5.19, 13.26], [6.98, 0.63, 13.7], [4.98, 6.98, 14.53], [4.98, 1.94, 14.92], [6.98, 9.17, 15.26], [6.98, 4.12, 15.65], [4.98, 10.47, 16.48], [4.98, 5.91, 16.92], [6.98, 7.69, 17.53], [4.98, 2.14, 18.34], [6.98, 0.36, 18.95], [6.98, 4.92, 19.39], [4.98, 9.67, 20.22], [4.98, 3.62, 20.61], [6.98, 7.49, 20.95], [6.98, 1.43, 21.34], [4.98, 6.18, 22.17], [4.98, 10.74, 22.6], [6.98, 8.96, 23.22], [5.08, 3.52, 24.02], [7.12, 5.42, 24.7], [7.07, 0.62, 25.1], [5.07, 7.1, 25.86], [5.07, 2.12, 26.2], [7.07, 9.5, 26.81], [7.05, 4.08, 27.02], [5.08, 10.6, 28.19], [5.06, 5.91, 28.34], [7.17, 7.55, 28.91], [5.17, 0.59, 50.74], [1.11, 2.66, 50.64], [7.15, 1.49, 49.7], [2.99, 1.5, 49.74], [5.09, 4.54, 49.67], [1.13, 4.08, 49.52], [3.04, 9.95, 49.83], [7.2, 4.39, 49.7], [1.22, 3.17, 47.96], [1.2, 0.36, 48.51], [5.1, 11.08, 47.97], [5.11, 2.78, 48.21], [3.1, 4.43, 46.59], [6.87, 4.44, 46.67], [1.09, 1.52, 46.74], [5.07, 1.61, 46.79], [7.05, 1.36, 46.76], [3.19, 1.37, 46.69], [5.19, 0.04, 45.35], [5.2, 2.75, 45.27], [1.2, 2.81, 45.16], [1.21, 11.08, 45.24], [6.9, 1.66, 43.8], [2.84, 1.66, 43.8], [5.03, 4.32, 43.79], [1.05, 4.33, 43.79], [3.06, 9.67, 43.79], [7.17, 4.11, 43.79], [1.21, 2.82, 42.42], [1.21, 11.08, 42.34], [5.19, 0.04, 42.23], [5.19, 2.75, 42.32], [2.92, 4.43, 40.87], [6.83, 4.44, 40.87], [1.05, 1.54, 40.87], [5.04, 1.56, 40.87], [7.04, 1.34, 40.87], [3.19, 1.33, 40.86], [5.19, 0.04, 39.5], [5.2, 2.75, 39.42], [1.2, 2.81, 39.31], [1.21, 11.08, 39.39], [6.9, 1.66, 37.95], [2.84, 1.66, 37.95], [5.03, 4.32, 37.94], [1.05, 4.33, 37.94], [3.06, 9.67, 37.94], [7.17, 4.11, 37.94], [1.21, 2.82, 36.57], [1.21, 11.08, 36.49], [5.0, 11.02, 36.27], [5.05, 2.64, 36.55], [3.05, 4.48, 35.16], [6.98, 4.5, 35.11], [1.05, 1.54, 35.02], [5.11, 1.55, 34.96], [7.04, 1.39, 35.31], [3.15, 1.28, 34.68], [5.51, 0.21, 33.51], [5.23, 2.87, 33.73], [0.94, 2.47, 33.14], [0.89, 10.89, 33.85], [7.17, 1.5, 31.87], [2.98, 1.46, 32.11], [5.11, 4.34, 32.23], [1.07, 9.99, 32.32], [3.06, 9.97, 32.19], [7.13, 3.97, 31.92], [1.12, 0.46, 31.26], [4.76, 5.35, 30.56], [5.17, 6.14, 50.74], [1.11, 8.21, 50.64], [7.15, 7.04, 49.7], [2.99, 7.05, 49.74], [5.09, 10.09, 49.67], [1.13, 9.63, 49.52], [3.04, 4.4, 49.83], [7.2, 9.94, 49.7], [1.22, 8.72, 47.96], [1.2, 5.91, 48.51], [5.1, 5.53, 47.97], [5.11, 8.33, 48.21], [3.1, 9.98, 46.59], [6.87, 9.99, 46.67], [1.09, 7.07, 46.74], [5.07, 7.16, 46.79], [7.05, 6.91, 46.76], [3.19, 6.92, 46.69], [5.19, 5.59, 45.35], [5.2, 8.3, 45.27], [1.2, 8.36, 45.16], [1.21, 5.53, 45.24], [6.9, 7.21, 43.8], [2.84, 7.21, 43.8], [5.03, 9.87, 43.79], [1.05, 9.88, 43.79], [3.06, 4.12, 43.79], [7.17, 9.66, 43.79], [1.21, 8.37, 42.42], [1.21, 5.53, 42.34], [5.19, 5.59, 42.23], [5.19, 8.31, 42.32], [2.92, 9.98, 40.87], [6.83, 9.99, 40.87], [1.05, 7.09, 40.87], [5.04, 7.11, 40.87], [7.04, 6.89, 40.87], [3.19, 6.88, 40.86], [5.19, 5.59, 39.5], [5.2, 8.3, 39.42], [1.2, 8.36, 39.31], [1.21, 5.53, 39.39], [6.9, 7.21, 37.95], [2.84, 7.21, 37.95], [5.03, 9.87, 37.94], [1.05, 9.88, 37.94], [3.06, 4.12, 37.94], [7.17, 9.66, 37.94], [1.21, 8.37, 36.57], [1.21, 5.53, 36.49], [5.11, 5.48, 36.29], [5.12, 8.18, 36.61], [3.03, 9.96, 35.19], [6.91, 9.98, 35.09], [1.09, 7.15, 34.92], [5.06, 7.11, 35.06], [7.04, 6.91, 35.17], [3.18, 6.86, 35.02], [5.23, 5.75, 33.55], [5.12, 8.58, 33.89], [1.14, 8.27, 33.28], [1.01, 5.4, 33.7], [7.11, 7.17, 31.62], [3.16, 6.89, 31.53], [5.07, 9.67, 32.24], [1.09, 4.34, 32.23], [3.0, 3.96, 32.33], [7.22, 9.63, 31.88], [1.22, 5.37, 30.78], [5.09, 8.08, 31.13]], "relaxed_positions_A": [[0.99, 2.11, 6.86], [2.98, 0.49, 7.62], [2.98, 5.05, 7.82], [0.99, 9.66, 8.84], [0.99, 3.84, 9.03], [2.98, 7.55, 9.61], [2.98, 1.47, 9.96], [0.99, 6.19, 10.79], [0.99, 10.81, 11.19], [2.98, 9.01, 11.84], [1.0, 3.41, 12.65], [2.99, 5.19, 13.26], [2.99, 0.63, 13.7], [1.0, 6.98, 14.53], [1.0, 1.94, 14.92], [2.99, 9.17, 15.26], [2.99, 4.12, 15.65], [1.0, 10.47, 16.48], [1.0, 5.91, 16.92], [2.99, 7.69, 17.53], [1.0, 2.14, 18.34], [2.99, 0.36, 18.95], [2.99, 4.92, 19.39], [1.0, 9.67, 20.22], [1.0, 3.62, 20.61], [2.99, 7.49, 20.95], [2.99, 1.43, 21.34], [1.0, 6.18, 22.17], [1.0, 10.74, 22.6], [2.99, 8.96, 23.22], [1.09, 3.52, 24.03], [3.14, 5.42, 24.7], [3.07, 0.63, 25.07], [1.09, 7.01, 25.91], [1.08, 2.09, 26.19], [3.09, 9.5, 26.76], [3.13, 4.09, 27.02], [1.09, 10.62, 28.05], [1.09, 5.83, 28.32], [2.98, 7.61, 28.89], [4.98, 2.11, 6.86], [6.97, 0.49, 7.62], [6.97, 5.05, 7.82], [4.98, 9.66, 8.84], [4.97, 3.84, 9.03], [6.97, 7.55, 9.61], [6.97, 1.47, 9.96], [4.98, 6.19, 10.79], [4.98, 10.81, 11.19], [6.97, 9.01, 11.84], [4.98, 3.41, 12.65], [6.98, 5.19, 13.26], [6.98, 0.63, 13.7], [4.98, 6.98, 14.53], [4.98, 1.94, 14.92], [6.98, 9.17, 15.26], [6.98, 4.12, 15.65], [4.98, 10.47, 16.48], [4.98, 5.91, 16.92], [6.98, 7.69, 17.53], [4.98, 2.14, 18.34], [6.98, 0.36, 18.95], [6.98, 4.92, 19.39], [4.98, 9.67, 20.22], [4.98, 3.62, 20.61], [6.98, 7.49, 20.95], [6.98, 1.43, 21.34], [4.98, 6.18, 22.17], [4.98, 10.74, 22.6], [6.98, 8.96, 23.22], [5.08, 3.5, 24.01], [7.11, 5.41, 24.7], [7.07, 0.62, 25.08], [5.06, 7.09, 25.86], [5.07, 2.11, 26.18], [7.07, 9.5, 26.78], [7.04, 4.08, 27.03], [5.07, 10.6, 28.15], [5.05, 5.94, 28.33], [7.17, 7.58, 28.92], [5.17, 0.6, 50.74], [1.11, 2.67, 50.64], [7.16, 1.5, 49.7], [2.99, 1.5, 49.75], [5.1, 4.55, 49.68], [1.13, 4.08, 49.52], [3.04, 9.96, 49.83], [7.2, 4.39, 49.71], [1.22, 3.17, 47.96], [1.2, 0.36, 48.52], [5.11, 11.08, 47.98], [5.12, 2.78, 48.22], [3.11, 4.44, 46.6], [6.87, 4.45, 46.67], [1.1, 1.53, 46.74], [5.07, 1.61, 46.8], [7.06, 1.37, 46.76], [3.2, 1.38, 46.69], [5.2, 0.05, 45.35], [5.2, 2.76, 45.27], [1.21, 2.82, 45.16], [1.21, 11.09, 45.25], [6.91, 1.66, 43.8], [2.85, 1.67, 43.8], [5.04, 4.32, 43.8], [1.06, 4.34, 43.8], [3.06, 9.68, 43.8], [7.18, 4.11, 43.79], [1.21, 2.82, 42.43], [1.22, 11.09, 42.35], [5.2, 0.04, 42.24], [5.2, 2.76, 42.32], [2.92, 4.44, 40.88], [6.84, 4.44, 40.87], [1.05, 1.55, 40.87], [5.04, 1.56, 40.87], [7.05, 1.35, 40.87], [3.19, 1.34, 40.87], [5.2, 0.05, 39.5], [5.2, 2.76, 39.42], [1.21, 2.82, 39.31], [1.21, 11.09, 39.4], [6.91, 1.66, 37.95], [2.85, 1.67, 37.95], [5.04, 4.32, 37.95], [1.06, 4.34, 37.95], [3.06, 9.68, 37.95], [7.18, 4.11, 37.94], [1.21, 2.82, 36.58], [1.22, 11.09, 36.5], [5.0, 11.02, 36.27], [5.05, 2.64, 36.57], [3.05, 4.47, 35.15], [6.99, 4.48, 35.11], [1.04, 1.55, 35.03], [5.11, 1.54, 34.97], [7.04, 1.41, 35.33], [3.15, 1.29, 34.67], [5.52, 0.21, 33.54], [5.22, 2.9, 33.76], [0.94, 2.46, 33.14], [0.88, 10.9, 33.85], [7.18, 1.5, 31.88], [2.98, 1.48, 32.15], [5.12, 4.34, 32.23], [1.07, 10.0, 32.31], [3.06, 9.98, 32.22], [7.13, 3.97, 31.92], [1.12, 0.46, 31.26], [4.75, 5.35, 30.58], [5.17, 6.15, 50.74], [1.11, 8.22, 50.64], [7.16, 7.05, 49.7], [2.99, 7.06, 49.75], [5.1, 10.1, 49.68], [1.13, 9.63, 49.52], [3.04, 4.41, 49.83], [7.2, 9.94, 49.71], [1.22, 8.73, 47.96], [1.2, 5.91, 48.52], [5.11, 5.53, 47.98], [5.12, 8.33, 48.22], [3.11, 9.99, 46.6], [6.87, 10.0, 46.67], [1.1, 7.08, 46.74], [5.07, 7.16, 46.8], [7.06, 6.92, 46.76], [3.2, 6.93, 46.69], [5.2, 5.6, 45.35], [5.2, 8.31, 45.27], [1.21, 8.37, 45.16], [1.21, 5.54, 45.25], [6.91, 7.22, 43.8], [2.85, 7.22, 43.8], [5.04, 9.87, 43.8], [1.06, 9.89, 43.8], [3.06, 4.13, 43.8], [7.18, 9.66, 43.79], [1.21, 8.37, 42.43], [1.22, 5.54, 42.35], [5.2, 5.59, 42.24], [5.2, 8.31, 42.32], [2.92, 9.99, 40.88], [6.84, 9.99, 40.87], [1.05, 7.1, 40.87], [5.04, 7.11, 40.87], [7.05, 6.9, 40.87], [3.19, 6.89, 40.87], [5.2, 5.6, 39.5], [5.2, 8.31, 39.42], [1.21, 8.37, 39.31], [1.21, 5.54, 39.4], [6.91, 7.22, 37.95], [2.85, 7.22, 37.95], [5.04, 9.87, 37.95], [1.06, 9.89, 37.95], [3.06, 4.13, 37.95], [7.18, 9.66, 37.94], [1.21, 8.37, 36.58], [1.22, 5.54, 36.5], [5.11, 5.47, 36.28], [5.12, 8.18, 36.62], [3.03, 9.95, 35.17], [6.92, 9.97, 35.09], [1.08, 7.15, 34.92], [5.07, 7.11, 35.06], [7.04, 6.91, 35.18], [3.18, 6.87, 35.03], [5.24, 5.77, 33.54], [5.13, 8.59, 33.9], [1.13, 8.28, 33.28], [1.01, 5.39, 33.71], [7.1, 7.19, 31.63], [3.17, 6.89, 31.55], [5.08, 9.69, 32.24], [1.08, 4.35, 32.23], [3.0, 3.96, 32.34], [7.22, 9.65, 31.9], [1.22, 5.38, 30.78], [5.08, 8.1, 31.14]], "largest_force_eV_per_A": 0.075}, "notes_on_the_results": {"warnings": ["Pb₂ZrTiO₆'s bare levels, and so the dipole, are those of its partly filled plane, and may be far from a real surface's. So may the line-up, where the crystals hardly bond.", "The joined cell has rearranged, moving an atom of O in Pb₂ZrTiO₆ by 2.6 Å, and another search could end elsewhere.", "Alone, the slab of Pb₂ZrTiO₆ has rearranged, moving an atom of O by 2.6 Å, much as in the joined cell. Its bare levels are that slab's, and the work is measured against it.", "In the joined cell, through much of the slab of Pb₂ZrTiO₆, some distances between neighbours have changed by about 0.3 Å beyond any strain, so it may no longer have the structure that is named.", "The comparison with measurements had no search of the whole zone, and took every spin–orbit shift from r²SCAN, so it doesn't test how the edges of Bi₂S₃ and Pb₂ZrTiO₆ are found here."], "why_null": "Values of bare_ionisation_energy_eV, bare_electron_affinity_eV and interface_dipole_eV that aren't known to be sound are left out."}, "run_times": ["structure search with the learned potential PET-MAD and D3 (220 atoms): 631 s on 16 vCPUs (AMD EPYC).", "r²SCAN+rVV10 potentials and edges of a bulk crystal in our DFT code, 2 runs (10 to 20 atoms): 7 to 10 s each on 16 vCPUs (AMD EPYC, Intel Xeon).", "HSE06 band edges of a bulk crystal in our DFT code (20 atoms): 10 s on 60 vCPUs (AMD EPYC).", "HSE06 band edges of a bulk crystal in our DFT code (10 atoms): 39 s on 16 vCPUs (Intel Xeon).", "r²SCAN+rVV10 relaxation of a slab in our DFT code, 3 runs (80 to 220 atoms): 139 to 310 s each on 16 vCPUs (AMD EPYC, Intel Xeon).", "r²SCAN+rVV10 single point of a slab in our DFT code, 3 runs (80 to 220 atoms): 44 to 526 s each on 16 vCPUs (AMD EPYC, Intel Xeon).", "HSE06 band edges of Bi₂S₃, at listed points and over the zone, in our DFT code (20 atoms): 26 s on 16 vCPUs (AMD EPYC).", "HSE06 band edges of Bi₂S₃ over the zone, without and with spin–orbit coupling, each started from r²SCAN, in our DFT code (20 atoms): 191 s on 16 vCPUs (Intel Xeon).", "HSE06 band edges of Pb₂ZrTiO₆, at listed points and over the zone, in our DFT code (10 atoms): 21 s on 16 vCPUs (AMD EPYC).", "HSE06 band edges of Pb₂ZrTiO₆ over the zone, without and with spin–orbit coupling, each started from r²SCAN, in our DFT code (10 atoms): 351 s on 16 vCPUs (Intel Xeon)."]}